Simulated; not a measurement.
{"formula": "Ti5Rh2In4", "space_group": "Pbam", "property": "orbital make-up of the electronic states", "method": {"name": "r²SCAN, with Löwdin's projections of the states", "program": "our DFT code", "known_error": "In our tests on 61 crystals, our DFT code and VASP agreed within 0.05 eV on a centre and 1 point on a share nine times in ten, but another choice of orbitals often changes a share by 10 to 60% of itself, and typically moves a centre by 0.1 eV, or by 0.3 for an early metal's d and 0.7 for a metal's p."}, "notes": ["Our DFT code projects the states on free atoms' orbitals, made orthogonal by Löwdin's method, and our own script averages over energy, so counts and shares are approximate.", "A shell's centre is the mean energy of the middle 80% of its filled states, over all its element's atoms, and its marks are the means around their 10% and 90% points. Its count includes its share of the bonds, so a formally empty shell has one too.", "Energies are from the Fermi level, and states are counted down to −12 eV, or −17 for Ti 3d, In 5s and In 5p. A shell may have gaps between its marks, so its centre is a mean and needn't be a level. Weight in a distant band can pull a mark far out, and the centre too.", "Densities of states are of both spins, and are converged to about 5%, except beside narrow peaks and in dips. Those at the Fermi level are averaged over about 0.1 eV, so beside a steep edge they take in its tail.", "The rest of the states lies in shells that aren't named, such as most elements' outer s, or in no orbital, as between the atoms. Most metals' empty p shells aren't projected on, so their neighbours' counts and shares take in part of that weight.", "These states are calculated without spin–orbit coupling, which would split In 5p."], "structure": {"cell": {"a": 7.307, "b": 17.003, "c": 3.152}, "sites": [["Ti", "2a", 0, 0, 0], ["Ti", "4g", 0.1535, 0.4196, 0], ["Ti", "4g", 0.2238, 0.7224, 0], ["Rh", "4h", 0.0667, 0.3074, 0.5], ["In", "4h", 0.0475, 0.8511, 0.5], ["In", "4h", 0.1876, 0.5652, 0.5]], "relaxed_in": "r²SCAN", "starting_structure": "a guess, made by putting other elements into another crystal's structure, and relaxing or resizing it with learned potentials"}, "values": {"filled_shells": {"Ti 3d": {"electrons_per_atom": 2.9, "centre_eV": -1.91, "lower_mark_eV": -4.6, "upper_mark_eV": -0.4}, "Rh 4d": {"electrons_per_atom": 8.3, "centre_eV": -3.47, "lower_mark_eV": -4.6, "upper_mark_eV": -2.0}, "In 5s": {"electrons_per_atom": 1.1, "centre_eV": -6.49, "lower_mark_eV": -8.8, "upper_mark_eV": -2.8}, "In 5p": {"electrons_per_atom": 2.5, "centre_eV": -3.25, "lower_mark_eV": -6.8, "upper_mark_eV": -1.0}}, "states_at_the_fermi_level_per_eV_per_atom": 0.48, "mean_states_per_eV_per_atom_in_ranges_from_the_fermi_level": {"−1.5 to 0 eV": 0.63, "−0.3 to 0 eV": 0.31, "0 to 0.3 eV": 0.81, "0 to 1.5 eV": 1.31}, "shares_at_the_fermi_level_percent": {"Ti 3d": 69, "Rh 4d": 14, "In 5p": 10, "In 5s": 1, "the rest": 5}, "states_at_the_fermi_level_per_eV_per_atom_of_its_element": {"Ti 3d": 0.72, "Rh 4d": 0.37, "In 5s": 0.018, "In 5p": 0.14}}, "ground_state": {"method": "r²SCAN", "program": "our DFT code", "energy_above_hull_meV_per_atom": 0, "magnetic_order": "none"}, "notes_on_the_results": {"notes": ["Within 1.5 eV of the Fermi level the density of states, per eV and atom and averaged over about 0.1 eV, is highest (1.83) at +1.00 eV. Within 1.5 eV of the Fermi level it is lowest (0.29) at −0.20 eV."]}, "run_times": {"this_property": ["Our DFT code, r²SCAN single point with density of states (22 atoms, 165 k-points, 756-point k-mesh for the density of states): 2.3 min on 16 vCPUs (Intel Xeon)."]}}